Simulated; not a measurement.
{"formula": "Ta2Pd3Pt2", "space_group": "C2/m", "property": "plasma frequency and Fermi velocity", "method": {"name": "r²SCAN", "program": "The DFT code and BoltzTraP2 26.3.1", "known_error": "In our tests on 28 metals, its plasma frequencies missed the measured ones by 13% in the median and were mostly too high, most of all in the magnets Fe and FeSn, at 1.7 and 2.6 times the measured."}, "notes": ["BoltzTraP2 interpolated the bands from 523 irreducible k-points. The sums over the Fermi surface are at 300 K, without spin–orbit coupling. The plasma frequency is Drude's, unscreened. All electrons are taken to have one mean free path λ, which isn't calculated. Correlations that make electrons heavier are left out."], "structure": {"cell": {"a": 9.001, "b": 3.806, "c": 6.378, "beta": 96.78}, "sites": [["Ta", "4i", 0.419, 0, 0.2771], ["Pd", "2a", 0, 0, 0], ["Pd", "4i", 0.288, 0, 0.8626], ["Pt", "4i", 0.1368, 0, 0.4283]], "relaxed_in": "r²SCAN", "starting_structure": "a guess, made by putting other elements into another crystal's structure, and relaxing or resizing it with learned potentials"}, "values": {"plasma_frequency_eV": 3.49, "rms_fermi_velocity_1e5_m_per_s": 3.99, "resistivity_times_mean_free_path_1e-16_ohm_m2": 17.9, "lowest_plasma_frequency_eV": 2.63, "highest_plasma_frequency_eV": 4.09, "resistivity_times_mean_free_path_along_best_axis_1e-16_ohm_m2": 12.2, "resistivity_times_mean_free_path_along_worst_axis_1e-16_ohm_m2": 30.2}, "ground_state": {"method": "r²SCAN", "program": "dft", "energy_above_hull_meV_per_atom": 9, "magnetic_order": "none"}, "notes_on_the_results": {"notes": ["The plasma frequency is 4.09 eV along b, 3.60 at 16° from the normal to the ab plane and 2.63 at 16° from a, with a root mean square of 3.49. On their own k-mesh, these sums have 0.45 states per eV and atom at the Fermi level.", "The resistivity times λ is 12.2 × 10⁻¹⁶ Ω m² along b, 19.1 at 26° from the normal to the ab plane and 30.2 at 7° from [10−1], with a harmonic mean of 17.9."]}, "run_times": {"this_property": ["r²SCAN single point with band energies, 3 runs (7 atoms, 400 k-points): from 11 s (bands at 320 k-points) to 14 s (bands at 523 k-points) on 16 vCPUs (AMD EPYC), summing to 37 s.", "BoltzTraP2, band interpolation and Boltzmann transport, 2 runs (7 atoms, 4 bands): 5 s (208 irreducible k-points) and 5 s (523 irreducible k-points) on 4 vCPUs.", "Together these used 11 vCPU-minutes."]}}